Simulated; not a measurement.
{"formula": "Fe2Co4AlSi", "space_group": "R-3m", "property": "magnetic ground state among collinear orders", "method": {"name": "r²SCAN", "program": "dft", "known_error": "On metals of V to Ni other than oxides and halides in our tests, it told rightly whether a magnet has a net moment or is an antiferromagnet in 82 of 96, made strong magnets' net moments 14% too large on average, and gave moments to 13 of 22 that have no magnetic order. Its competing phases and elements may have used one too. Put on one zero, their energies agreed within 0.13 meV per atom in nine of ten, but about one magnetic run in fifty ended in another state."}, "notes": ["The moments are spins alone, and a site's is that within a sphere whose radius is about 0.4 of its atom's shortest bond.", "A label such as Co1 counts that element's sites, in the structure's order.", "The polarisation is averaged over about 0.1 eV.", "r²SCAN can give a metal moments that are too large, or that the real one lacks, and can choose the wrong order."], "caution": "Some of these results are doubtful; see the notes after them.", "values": {"magnetic_order": "ferromagnetic", "kind_of_order_is_decided_in_this_method": true, "net_moment_μB_per_formula_unit": 11.0, "magnetisation_T": 1.44, "site_moments_μB": {"Fe": 3.01, "Co1": 1.39, "Co2": 1.46, "Al": -0.07}, "spin_polarisation_at_fermi_level_percent": 100, "whole_band_gap_of_the_insulating_spin_eV": 0.71, "list_of_orders": [{"order": "parallel spins", "energy_meV_per_magnetic_atom": 0}, {"order": "spins opposed in all of the Co1–Fe pairs at 2.41 Å, none of the Co2–Fe pairs at 2.42 Å, none at 2.47 Å and none of the Co1–Co2 pairs at 2.81 Å", "energy_meV_per_magnetic_atom": 104}, {"order": "spins opposed in none of the Co1–Fe pairs at 2.41 Å, none of the Co2–Fe pairs at 2.42 Å, all at 2.47 Å and none of the Co1–Co2 pairs at 2.81 Å", "energy_meV_per_magnetic_atom": 114}]}, "measured": ["Measured on Co2FeAl0.5Si0.5 (alloy, Heusler, Fm-3m): saturation moment per atom 1.38 μB (epitaxial film, low temperature, SQUID magnetometry).", "Measured on Co2FeAl0.5Si0.5 (alloy, Heusler, Fm-3m): saturation moment per atom 1.38 μB (epitaxial film, SQUID magnetometry)."], "structure": {"cell": {"a": 3.979, "c": 19.494}, "sites": [["Fe", "6c", 0, 0, 0.2507], ["Co", "6c", 0, 0, 0.1273], ["Co", "6c", 0, 0, 0.3775], ["Al", "3a", 0, 0, 0], ["Si", "3b", 0, 0, 0.5]], "relaxed_in": "r²SCAN", "starting_structure": "a guess, made by putting other elements into another crystal's structure, and relaxing or resizing it with learned potentials"}, "ground_state": {"method": "r²SCAN", "program": "dft", "energy_above_hull_meV_per_atom": 0}, "notes_on_the_results": {"notes": ["By their coarse meshes of k-points, the list's energies can be several meV off.", "This is the lowest state found from 34 collinear starts. The list's distances and energies, per Fe or Co atom, are from rougher runs with fewer k-points, on the structure relaxed from parallel spins. With the two compared states relaxed and with the full k-points, the best other state of short period (spins opposed in all of the Co1–Fe pairs at 2.41 Å, none of Co2–Fe at 2.42 Å, all at 2.47 Å and none of Co1–Co2 at 2.81 Å) lies 191 meV per Fe or Co atom higher. An order that turns over less often, as with two layers up and two down, or unevenly, as with one spin in four, lies closer to parallel spins, at +100 meV per Fe or Co atom with the full k-points, but isn't counted as the best other state. At least one more order whose period is longer than the shortest in its direction lies closer too, and isn't counted either. The list leaves out further states, from +180 up.", "It is a half-metal, with its gap in the minority spin."]}}